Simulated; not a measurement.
{"series": "Single impacts of H at 5 eV on bare Si(100), with buckled dimers (p(2×2)), along the normal", "what_changes": "the aim", "about": "These values are gathered from the members' own records, and the series may have further members that aren't given here. A pair of members is compared in the methods that have both. The methods disagree on it if two put it in opposite orders, each by more than any stated margin, and it's otherwise too close to tell if one is within that margin. Signs are counted likewise. A percentage is null where the mean size is within the margin. Agreement between methods doesn't show that they're right.", "quantities": [{"quantity": "the greatest kinetic energy of any of the slab's atoms, in eV", "methods_and_checks": ["Each value is from one trajectory of a neutral atom into a slab at rest, by Born–Oppenheimer dynamics in VASP in the functional that is named. It hasn't been checked against measurements."], "members": [{"member": "a point 0.1 Å from the highest Si atom", "r²SCAN": 1.05}, {"member": "point 1 of an evenly scattered sequence", "note": "Its own record lists a doubt.", "r²SCAN": 0.68}]}, {"quantity": "the potential energy at the step with the greatest force on the projectile, in eV", "methods_and_checks": ["Single points in VASP on structures from one r²SCAN trajectory for each member, counted from the slab at rest and the projectile far away. All the methods share those structures, and what an impact leaves is partly chance, so their agreement doesn't make a jump between members a trend. No such energy has been checked against a measurement."], "members": [{"member": "a point 0.1 Å from the highest Si atom", "r²SCAN": 4.74, "r²SCAN+rVV10": 4.73, "PBEsol": 4.84, "RPBE": 5.05}, {"member": "point 1 of an evenly scattered sequence", "note": "Its own record lists a doubt.", "r²SCAN": 4.51, "r²SCAN+rVV10": 4.47, "PBEsol": 4.23, "RPBE": 4.65}], "agreement": {"margin": 0.2, "all methods": {"on_each_member's_sign": {"agree": 2, "disagree": 0}, "on_each_pair's_order": {"agree": 1, "disagree": 0}}, "r²SCAN+rVV10 against r²SCAN": {"on_each_member's_sign": {"agree": 2, "disagree": 0}, "on_each_pair's_order": {"agree": 1, "disagree": 0}, "mean_difference": -0.025, "mean_absolute_difference_as_percent_of_the_mean_size": 0.5, "mean_absolute_difference_in_changes_between_members_as_percent_of_their_mean_size": 13.0}, "PBEsol against r²SCAN": {"on_each_member's_sign": {"agree": 2, "disagree": 0}, "on_each_pair's_order": {"agree": 1, "disagree": 0}, "mean_difference": -0.09, "mean_absolute_difference_as_percent_of_the_mean_size": 4.1, "mean_absolute_difference_in_changes_between_members_as_percent_of_their_mean_size": 165.2}, "RPBE against r²SCAN": {"on_each_member's_sign": {"agree": 2, "disagree": 0}, "on_each_pair's_order": {"agree": 1, "disagree": 0}, "mean_difference": 0.225, "mean_absolute_difference_as_percent_of_the_mean_size": 4.9, "mean_absolute_difference_in_changes_between_members_as_percent_of_their_mean_size": 73.9}}}]}